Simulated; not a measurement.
{"material": "Pbcn MgTe₂O₅(010) on C2/c SrGeO₃(11-1)", "family": "junctions of semiconductors and insulators", "design": {"substrate": "SrGeO3", "film": "MgTe2O5", "fit": 1}, "method": "One abrupt interface between two stoichiometric slabs in vacuum, at 0 K, with the film strained to the substrate. Indices are on the axes of each space group's standard setting. Each crystal was relaxed beforehand in r²SCAN+rVV10 in VASP. The learned potential PET-MAD ranked its faces and endings, and with D3 chose the arrangement, and but for magnetic metals and some other magnets set the film's thinning and inner displacements and each slab's far face, which DFT holds as they are. r²SCAN+rVV10 in our DFT code (PAW, 480 eV, dipole correction) relaxed up to 6 Å on each side of the interface, and the same atoms of each slab alone, for up to three pairs of endings. The values are those of the pair with the highest work of separation less the cost of its two cuts, which is the potential's less what the bare slabs gain in DFT. Band edges are those of the unstrained bulk crystals in HSE06, plus any spin–orbit shift from r²SCAN in VASP, lined up by the atoms' potentials in each slab's middle, and followed to the interface along any field there.", "check_against_measurements": {"summary": "The valence offsets were compared with published measurements on 103 pairs, whatever face was measured, and the conduction offsets on 40, many of them derived from measured gaps. They were 0.91 and 0.93 eV off (root mean square). Half of the valence offsets were within 0.38 eV, but 19 missed by over 1 eV, and the worst by 3.9 eV. Sorted afterwards, those with a face that is said to be made neutral by a partly filled plane, or with a warning of a field, did no better than predicting no change, and those with a gap of over 6 eV were about 1.2 eV off. The work and the dipole are unchecked. About a fifth of the library was added after this comparison: most of its magnets, ordered alloys and semimetals, every crystal of over 24 atoms, and those with Pr, Nd or a noble gas.", "properties": {"valence offset": {"bar": "missed, with a mean error in a change of 0.92 eV, against a bar of 0.35 and 1.76 for predicting no change", "least_change_taken_as_resolved": "0.95 eV"}, "conduction offset": {"bar": "missed, with a mean error in a change of 0.70 eV, against a bar of 0.35 and 1.42 for predicting no change", "least_change_taken_as_resolved": "0.95 eV"}}}, "warnings": ["Only those faces of SrGeO₃ that have small cells were tried, so it may have one of lower energy.", "Only those faces of MgTe₂O₅ that have small cells were tried, so it may have one of lower energy.", "Nothing tests how far the two crystals would react in time, or whether this interface could be grown. Other faces, endings or oxygen contents can give very different values."], "caution": "Some of these results are doubtful; see the notes after them.", "substrate": {"formula": "SrGeO3", "space_group": "C2/c", "lattice_lengths_A": [12.496, 7.228, 11.258], "face": "(11-1)", "cells_in_the_ending": 1, "outer_planes_before_relaxing": "O, GeO₂ at 1.2 Å, Sr₂ at 1.7 Å, O₂ at 2.0 Å (the cut goes through a plane of Sr₂O₂, and leaves it partly filled, with O)", "on_the_relaxed_bare_face": "each element's outermost atom lies at a depth of 0.0 Å for O, 0.9 Å for Ge and 1.6 Å for Sr", "hse06_gap_eV": 5.27, "r2scan_rvv10_gap_without_spin_orbit_coupling_eV": 4.02, "spin_orbit_coupling_included": true, "bare_ionisation_energy_eV": 8.01, "bare_electron_affinity_eV": 2.75}, "film": {"formula": "MgTe2O5", "space_group": "Pbcn", "lattice_lengths_A": [7.217, 10.587, 5.939], "face": "(010)", "cells_in_the_ending": 1, "outer_planes_before_relaxing": "MgO₃, Te₂ at 1.0 Å, O₂ at 1.6 Å, O₂ at 2.5 Å", "on_the_relaxed_bare_face": "each element's outermost atom lies at a depth of 0.0 Å for O, 0.4 Å for Mg and 1.0 Å for Te", "note": "The lattice lengths are the unstrained crystal's, and the bare levels the strained film's.", "hse06_gap_eV": 3.27, "r2scan_rvv10_gap_without_spin_orbit_coupling_eV": 2.68, "spin_orbit_coupling_included": true, "bare_ionisation_energy_eV": 6.43, "bare_electron_affinity_eV": 3.16}, "fit": "2 cells of MgTe₂O₅(010) on 1 of SrGeO₃(11-1), with [100] along [1-10], in 81.6 Å² and 248 atoms; the film is strained by +0.0% and −4.8% in the plane and +1.4% along its normal", "values": {"valence_offset_eV": 1.47, "conduction_offset_eV": -0.53, "work_of_separation_J_per_m2": 0.91, "shortest_distance_across_A": 1.95, "interface_dipole_eV": -0.11, "alignment": "straddling (type I), with the lower conduction edge in MgTe₂O₅ and the higher valence edge in MgTe₂O₅"}, "standard_errors": {}, "definitions": {"valence_offset_eV": "The film's valence edge less the substrate's.", "conduction_offset_eV": "The film's conduction edge less the substrate's.", "work_of_separation_J_per_m2": "The energy to part the interface into two relaxed slabs, with the film still strained.", "shortest_distance_across_A": "The shortest distance between an atom of the substrate and one of the film.", "interface_dipole_eV": "How far joining raises the film's levels against the substrate's, from where a common vacuum level puts them."}, "search": ["the learned potential PET-MAD, with D3's dispersion, relaxed 32 placings, and has a work of separation of 0.93 J/m² for this one", "SrGeO₃ ends, before relaxing and in one cell of its face, in O, GeO₂ at 1.2 Å, Sr₂ at 1.7 Å, O₂ at 2.0 Å (the cut goes through a plane of Sr₂O₂, and leaves it partly filled, with O)", "MgTe₂O₅ ends, before relaxing and in one cell of its face, in MgO₃, Te₂ at 1.0 Å, O₂ at 1.6 Å, O₂ at 2.5 Å"], "other_endings": [], "bonding": "shortest distance across 1.95 Å (Mg–O, the film's atom first); contacts within 1.17 times their covalent radii and 0.7 Å of both atoms' shortest: Mg–O 2.4 per nm² at 1.95–2.01 Å, O–Sr 6.1 per nm² at 2.57–2.76 Å, Te–Sr 1.2 per nm² at 3.37 Å", "structure": {"cell_A": [[7.218, 0.0, 0.0], [-0.072, 11.311, 0.0], [0.0, 0.0, 60.48]], "symbols": "O Ge O O Sr Sr O O O Ge Ge O O O Sr Sr O O O Ge Ge O O O Sr Sr O O O Ge Ge O O O Sr Sr O O O Ge Ge O O O Sr Sr O O O Ge Ge O O O Sr Sr O O O Ge Ge O O O Sr Sr O O O Ge Ge O O O Sr Sr O O O Ge Ge O O O Sr Sr O O O Ge Ge O O O Sr Sr O O O Ge Ge O O O Sr Sr O O O Ge Ge O O O Sr Sr O O Ge O Mg O O O Te Te O O O O Te Te O O O Mg Mg O O O Te Te O O O O Te Te O O O Mg Mg O O O Te Te O O O O Te Te O O O Mg Mg O O O Te Te O O O O Te Te O O O Mg Mg O O O Te Te O O O O Te Te O O O Mg Mg O O O Te Te O O O O Te Te O O O Mg Mg O O O Te Te O O O O Te Te O O O Mg Mg O O O Te Te O O O O Te Te O O O Mg", "substrate_atoms": 120, "positions_from_the_learned_potential_A": [[2.87, 4.91, 7.54], [3.37, 6.24, 8.44], [3.13, 7.94, 8.51], [5.18, 6.27, 8.68], [5.41, 8.78, 9.17], [1.77, 3.47, 9.13], [0.49, 9.88, 9.32], [6.9, 4.21, 9.74], [2.59, 5.78, 10.07], [6.14, 5.71, 10.06], [0.29, 11.19, 10.37], [0.8, 1.54, 10.27], [5.7, 11.29, 10.58], [6.79, 7.2, 10.64], [1.84, 8.19, 10.77], [5.54, 2.57, 11.08], [4.1, 9.14, 11.32], [5.1, 5.19, 11.44], [3.04, 3.41, 11.4], [3.32, 5.12, 11.55], [4.73, 10.61, 11.95], [1.05, 10.7, 11.94], [4.08, 0.72, 12.56], [2.97, 6.29, 12.74], [1.92, 1.75, 12.89], [5.46, 7.37, 12.98], [6.62, 2.7, 13.17], [5.78, 10.08, 13.3], [0.72, 8.38, 13.48], [0.36, 10.05, 13.47], [6.92, 3.97, 14.29], [6.56, 5.65, 14.3], [1.5, 3.94, 14.46], [0.67, 11.3, 14.62], [1.83, 6.62, 14.82], [5.44, 0.94, 14.88], [4.33, 7.64, 15.13], [3.26, 1.98, 15.27], [6.17, 3.38, 15.82], [2.55, 3.43, 15.84], [3.96, 8.88, 16.25], [4.28, 10.56, 16.27], [2.16, 8.8, 16.41], [3.19, 4.91, 16.43], [5.44, 5.83, 16.8], [1.87, 0.18, 16.8], [0.47, 6.75, 17.16], [1.5, 2.86, 17.19], [6.6, 1.1, 17.33], [6.92, 2.78, 17.35], [1.11, 8.23, 17.76], [4.7, 8.28, 17.78], [0.4, 9.68, 18.33], [6.55, 4.03, 18.47], [5.44, 10.72, 18.72], [1.83, 5.04, 18.78], [2.99, 0.36, 18.98], [2.16, 7.72, 19.13], [4.32, 6.02, 19.3], [3.96, 7.69, 19.31], [3.3, 1.64, 20.09], [2.94, 3.31, 20.11], [5.1, 1.61, 20.27], [4.27, 8.97, 20.42], [5.43, 4.29, 20.63], [1.75, 9.92, 20.68], [0.71, 5.31, 20.93], [6.78, 10.96, 21.07], [2.56, 1.05, 21.63], [6.14, 1.1, 21.65], [0.34, 6.55, 22.05], [0.66, 8.23, 22.08], [5.76, 6.47, 22.21], [6.79, 2.58, 22.24], [1.82, 3.5, 22.61], [5.39, 9.15, 22.61], [4.07, 4.42, 22.97], [5.09, 0.53, 23.0], [2.91, 10.08, 23.13], [3.3, 0.45, 23.16], [4.71, 5.9, 23.56], [1.08, 5.95, 23.58], [4.0, 7.35, 24.14], [2.93, 1.69, 24.28], [1.82, 8.39, 24.53], [5.43, 2.71, 24.58], [6.51, 9.34, 24.79], [5.76, 5.39, 24.94], [0.7, 3.68, 25.1], [0.34, 5.36, 25.12], [6.81, 10.59, 25.92], [6.56, 0.96, 25.94], [1.38, 10.55, 26.09], [0.59, 6.66, 26.21], [1.84, 1.9, 26.4], [5.27, 7.55, 26.5], [4.42, 2.94, 26.81], [3.1, 8.63, 26.98], [6.06, 10.01, 27.45], [2.37, 10.07, 27.51], [3.83, 4.28, 27.72], [3.69, 5.89, 27.2], [2.15, 3.72, 28.08], [3.09, 0.23, 28.05], [5.43, 1.12, 28.39], [1.67, 6.85, 28.31], [0.35, 2.16, 29.48], [1.3, 9.57, 28.9], [6.44, 7.71, 29.01], [6.7, 9.4, 29.03], [1.15, 3.68, 29.56], [4.6, 4.39, 29.33], [0.43, 5.21, 29.62], [6.17, 10.59, 30.14], [5.95, 6.12, 31.01], [1.87, 0.41, 30.39], [2.33, 3.63, 30.97], [4.03, 1.63, 30.27], [4.07, 3.29, 30.62], [5.1, 3.87, 31.87], [6.45, 5.9, 52.57], [2.85, 3.08, 52.89], [5.33, 4.35, 52.93], [0.39, 1.78, 52.94], [3.79, 4.49, 51.92], [1.92, 1.66, 51.91], [5.06, 6.4, 51.26], [0.62, 5.41, 51.26], [4.22, 3.51, 50.34], [1.47, 2.65, 50.34], [5.46, 7.37, 49.7], [0.21, 4.43, 49.7], [3.89, 7.02, 48.77], [1.77, 4.78, 48.77], [6.44, 5.91, 48.74], [2.85, 3.08, 48.73], [2.83, 5.9, 47.42], [6.47, 3.09, 47.42], [1.81, 1.96, 47.34], [3.9, 4.2, 47.34], [0.23, 1.65, 46.42], [5.47, 4.51, 46.41], [1.46, 5.51, 45.84], [4.18, 6.29, 45.83], [0.6, 2.71, 44.9], [5.12, 3.43, 44.92], [1.88, 4.46, 44.34], [3.79, 7.35, 44.33], [0.29, 4.84, 43.44], [5.37, 6.96, 43.44], [2.83, 5.91, 43.33], [6.46, 3.07, 43.32], [6.45, 5.9, 42.07], [2.85, 3.08, 42.06], [5.39, 4.13, 41.95], [0.31, 2.02, 41.95], [3.8, 4.52, 41.05], [1.9, 1.63, 41.05], [5.11, 6.26, 40.48], [0.58, 5.54, 40.48], [4.22, 3.46, 39.55], [1.49, 2.69, 39.55], [5.46, 7.33, 38.97], [0.21, 4.47, 38.98], [3.88, 7.03, 38.05], [1.79, 4.78, 38.05], [6.45, 5.91, 37.97], [2.85, 3.08, 37.97], [2.75, 5.92, 36.79], [6.74, 3.38, 36.74], [1.83, 1.97, 36.62], [3.92, 4.28, 36.62], [0.32, 1.72, 35.57], [5.55, 4.54, 35.74], [2.02, 5.87, 34.85], [5.33, 6.46, 33.72], [0.94, 2.56, 34.02], [5.41, 3.17, 34.47], [2.19, 4.85, 33.2], [4.04, 7.72, 33.29], [0.4, 4.91, 32.7], [4.81, 8.4, 31.72], [2.88, 6.37, 32.19], [6.61, 3.12, 32.85], [6.49, 0.24, 52.57], [2.81, 8.74, 52.89], [5.3, 10.01, 52.93], [0.35, 7.43, 52.94], [3.75, 10.15, 51.92], [1.88, 7.32, 51.91], [5.1, 0.75, 51.26], [0.59, 11.06, 51.26], [4.18, 9.16, 50.34], [1.44, 8.31, 50.34], [5.49, 1.72, 49.7], [0.17, 10.09, 49.7], [3.92, 1.37, 48.77], [1.74, 10.44, 48.77], [6.48, 0.25, 48.74], [2.81, 8.73, 48.73], [2.87, 0.25, 47.42], [6.44, 8.75, 47.42], [1.77, 7.61, 47.34], [3.86, 9.86, 47.34], [0.19, 7.31, 46.42], [5.44, 10.17, 46.41], [1.42, 11.17, 45.84], [4.22, 0.63, 45.83], [0.56, 8.36, 44.9], [5.09, 9.08, 44.92], [1.85, 10.12, 44.34], [3.82, 1.7, 44.33], [0.26, 10.5, 43.44], [5.41, 1.3, 43.44], [2.86, 0.25, 43.33], [6.43, 8.73, 43.32], [6.48, 0.25, 42.07], [2.81, 8.74, 42.06], [5.35, 9.79, 41.95], [0.27, 7.67, 41.95], [3.77, 10.18, 41.05], [1.86, 7.28, 41.05], [5.14, 0.6, 40.48], [0.54, 11.19, 40.48], [4.18, 9.12, 39.55], [1.45, 8.34, 39.55], [5.49, 1.68, 38.97], [0.18, 10.13, 38.98], [3.91, 1.37, 38.05], [1.75, 10.44, 38.05], [6.48, 0.25, 37.97], [2.82, 8.73, 37.97], [2.85, 0.24, 36.68], [6.24, 8.53, 36.47], [1.69, 7.66, 36.69], [3.84, 9.8, 36.55], [0.27, 7.27, 35.52], [5.45, 10.22, 35.7], [1.31, 11.16, 35.12], [4.17, 0.66, 35.16], [0.54, 8.47, 34.11], [5.13, 9.56, 33.96], [1.8, 10.05, 33.64], [4.03, 1.56, 33.5], [0.56, 10.48, 32.35], [5.73, 1.06, 32.85], [3.12, 0.07, 32.61], [5.78, 10.34, 32.09]], "relaxed_positions_A": [[2.87, 4.91, 7.54], [3.37, 6.24, 8.44], [3.13, 7.94, 8.51], [5.18, 6.27, 8.68], [5.41, 8.78, 9.17], [1.77, 3.47, 9.13], [0.49, 9.88, 9.32], [6.9, 4.21, 9.74], [2.59, 5.78, 10.07], [6.14, 5.71, 10.06], [0.29, 11.19, 10.37], [0.8, 1.54, 10.27], [5.7, 11.29, 10.58], [6.79, 7.2, 10.64], [1.84, 8.19, 10.77], [5.54, 2.57, 11.08], [4.1, 9.14, 11.32], [5.1, 5.19, 11.44], [3.04, 3.41, 11.4], [3.32, 5.12, 11.55], [4.73, 10.61, 11.95], [1.05, 10.7, 11.94], [4.08, 0.72, 12.56], [2.97, 6.29, 12.74], [1.92, 1.75, 12.89], [5.46, 7.37, 12.98], [6.62, 2.7, 13.17], [5.78, 10.08, 13.3], [0.72, 8.38, 13.48], [0.36, 10.05, 13.47], [6.92, 3.97, 14.29], [6.56, 5.65, 14.3], [1.5, 3.94, 14.46], [0.67, 11.3, 14.62], [1.83, 6.62, 14.82], [5.44, 0.94, 14.88], [4.33, 7.64, 15.13], [3.26, 1.98, 15.27], [6.17, 3.38, 15.82], [2.55, 3.43, 15.84], [3.96, 8.88, 16.25], [4.28, 10.56, 16.27], [2.16, 8.8, 16.41], [3.19, 4.91, 16.43], [5.44, 5.83, 16.8], [1.87, 0.18, 16.8], [0.47, 6.75, 17.16], [1.5, 2.86, 17.19], [6.6, 1.1, 17.33], [6.92, 2.78, 17.35], [1.11, 8.23, 17.76], [4.7, 8.28, 17.78], [0.4, 9.68, 18.33], [6.55, 4.03, 18.47], [5.44, 10.72, 18.72], [1.83, 5.04, 18.78], [2.99, 0.36, 18.98], [2.16, 7.72, 19.13], [4.32, 6.02, 19.3], [3.96, 7.69, 19.31], [3.3, 1.64, 20.09], [2.94, 3.31, 20.11], [5.1, 1.61, 20.27], [4.27, 8.97, 20.42], [5.43, 4.29, 20.63], [1.75, 9.92, 20.68], [0.71, 5.31, 20.93], [6.78, 10.96, 21.07], [2.56, 1.05, 21.63], [6.14, 1.1, 21.65], [0.34, 6.55, 22.05], [0.66, 8.23, 22.08], [5.76, 6.47, 22.21], [6.79, 2.58, 22.24], [1.82, 3.5, 22.61], [5.39, 9.15, 22.61], [4.07, 4.42, 22.97], [5.09, 0.53, 23.0], [2.91, 10.08, 23.13], [3.3, 0.45, 23.16], [4.71, 5.9, 23.56], [1.08, 5.95, 23.58], [4.0, 7.35, 24.14], [2.93, 1.69, 24.28], [1.82, 8.39, 24.53], [5.43, 2.71, 24.58], [6.51, 9.34, 24.79], [5.76, 5.39, 24.94], [0.7, 3.68, 25.1], [0.34, 5.36, 25.12], [6.81, 10.59, 25.92], [6.56, 0.97, 25.94], [1.38, 10.55, 26.09], [0.59, 6.66, 26.21], [1.84, 1.91, 26.4], [5.27, 7.55, 26.5], [4.41, 2.94, 26.8], [3.1, 8.63, 26.97], [6.05, 10.02, 27.45], [2.37, 10.07, 27.51], [3.83, 4.28, 27.7], [3.69, 5.9, 27.19], [2.15, 3.73, 28.07], [3.09, 0.24, 28.05], [5.43, 1.13, 28.38], [1.69, 6.86, 28.31], [0.34, 2.16, 29.47], [1.29, 9.57, 28.89], [6.43, 7.71, 29.0], [6.69, 9.4, 29.02], [1.15, 3.69, 29.56], [4.61, 4.37, 29.31], [0.43, 5.22, 29.62], [6.17, 10.6, 30.13], [5.95, 6.11, 31.0], [1.87, 0.43, 30.38], [2.33, 3.61, 30.95], [4.05, 1.62, 30.28], [4.08, 3.28, 30.62], [5.1, 3.87, 31.86], [6.45, 5.89, 52.57], [2.85, 3.07, 52.89], [5.33, 4.35, 52.93], [0.38, 1.77, 52.95], [3.79, 4.48, 51.92], [1.92, 1.65, 51.91], [5.06, 6.39, 51.27], [0.62, 5.4, 51.26], [4.22, 3.5, 50.35], [1.47, 2.64, 50.34], [5.46, 7.37, 49.7], [0.21, 4.43, 49.71], [3.88, 7.01, 48.78], [1.77, 4.77, 48.77], [6.44, 5.9, 48.75], [2.85, 3.07, 48.74], [2.83, 5.89, 47.43], [6.47, 3.08, 47.42], [1.81, 1.95, 47.34], [3.9, 4.19, 47.35], [0.23, 1.64, 46.42], [5.47, 4.5, 46.42], [1.46, 5.5, 45.85], [4.18, 6.28, 45.84], [0.6, 2.7, 44.91], [5.12, 3.42, 44.92], [1.88, 4.45, 44.34], [3.78, 7.34, 44.34], [0.29, 4.84, 43.45], [5.37, 6.95, 43.44], [2.83, 5.9, 43.34], [6.46, 3.06, 43.32], [6.44, 5.89, 42.08], [2.85, 3.07, 42.06], [5.39, 4.12, 41.96], [0.31, 2.01, 41.95], [3.8, 4.51, 41.06], [1.9, 1.62, 41.06], [5.11, 6.25, 40.48], [0.58, 5.53, 40.49], [4.22, 3.45, 39.56], [1.49, 2.68, 39.55], [5.45, 7.32, 38.98], [0.21, 4.46, 38.98], [3.88, 7.02, 38.06], [1.79, 4.77, 38.06], [6.45, 5.9, 37.98], [2.85, 3.07, 37.97], [2.74, 5.91, 36.78], [6.72, 3.37, 36.73], [1.81, 1.96, 36.64], [3.92, 4.26, 36.63], [0.32, 1.72, 35.57], [5.54, 4.53, 35.76], [2.03, 5.86, 34.84], [5.37, 6.48, 33.67], [0.93, 2.58, 34.05], [5.4, 3.2, 34.46], [2.21, 4.85, 33.2], [4.05, 7.71, 33.29], [0.43, 4.91, 32.68], [4.78, 8.41, 31.71], [2.91, 6.35, 32.18], [6.61, 3.14, 32.85], [6.48, 0.23, 52.57], [2.81, 8.73, 52.89], [5.3, 10.0, 52.93], [0.35, 7.43, 52.95], [3.75, 10.14, 51.92], [1.88, 7.31, 51.91], [5.1, 0.74, 51.27], [0.58, 11.05, 51.26], [4.18, 9.15, 50.35], [1.44, 8.3, 50.34], [5.49, 1.71, 49.7], [0.17, 10.08, 49.71], [3.92, 1.36, 48.78], [1.74, 10.43, 48.77], [6.48, 0.25, 48.75], [2.81, 8.72, 48.74], [2.87, 0.24, 47.43], [6.43, 8.74, 47.42], [1.77, 7.6, 47.34], [3.86, 9.85, 47.35], [0.19, 7.3, 46.42], [5.44, 10.16, 46.42], [1.42, 11.16, 45.85], [4.22, 0.62, 45.84], [0.56, 8.35, 44.91], [5.09, 9.07, 44.92], [1.84, 10.11, 44.34], [3.82, 1.69, 44.34], [0.25, 10.49, 43.45], [5.41, 1.29, 43.44], [2.86, 0.24, 43.34], [6.43, 8.72, 43.32], [6.48, 0.24, 42.08], [2.81, 8.73, 42.06], [5.35, 9.78, 41.96], [0.27, 7.66, 41.95], [3.77, 10.17, 41.06], [1.86, 7.28, 41.06], [5.14, 0.59, 40.48], [0.54, 11.18, 40.49], [4.18, 9.11, 39.56], [1.45, 8.33, 39.55], [5.49, 1.67, 38.98], [0.17, 10.12, 38.98], [3.91, 1.36, 38.06], [1.75, 10.43, 38.06], [6.48, 0.24, 37.98], [2.81, 8.72, 37.97], [2.85, 0.24, 36.68], [6.23, 8.51, 36.46], [1.69, 7.65, 36.69], [3.84, 9.8, 36.55], [0.27, 7.28, 35.52], [5.45, 10.21, 35.7], [1.32, 11.16, 35.1], [4.18, 0.66, 35.16], [0.55, 8.49, 34.14], [5.12, 9.57, 33.97], [1.81, 10.06, 33.63], [4.04, 1.56, 33.51], [0.56, 10.49, 32.34], [5.72, 1.08, 32.85], [3.12, 0.09, 32.6], [5.77, 10.35, 32.09]], "largest_force_eV_per_A": 0.032}, "notes_on_the_results": {"warnings": ["SrGeO₃'s bare levels, and so the dipole, are those of its partly filled plane, and may be far from a real surface's. So may the line-up, where the crystals hardly bond.", "The joined cell has rearranged, moving an atom of O in MgTe₂O₅ by 1.9 Å, and another search could end elsewhere.", "The crystals have begun to react or mix, and the values include that. These atoms have lost at least half of their shortest bonds to their own crystal, and are bonded to the other: 1 O of MgTe₂O₅ (from Mg to Sr)."]}, "run_times": ["structure search with the learned potential PET-MAD and D3 (248 atoms): 1,021 s on 16 vCPUs (AMD EPYC).", "r²SCAN+rVV10 potentials and edges of a bulk crystal in our DFT code, 2 runs (30 to 32 atoms): 8 to 19 s each on 16 vCPUs (AMD EPYC).", "HSE06 band edges of a bulk crystal in our DFT code, 2 runs (30 to 32 atoms): 12 to 25 s each on 60 vCPUs (AMD EPYC, Intel Xeon).", "r²SCAN+rVV10 relaxation of a slab in our DFT code, 3 runs (120 to 248 atoms): 178 to 689 s each on 16 vCPUs (Intel Xeon).", "r²SCAN+rVV10 single point of a slab in our DFT code, 3 runs (120 to 248 atoms): 100 to 492 s each on 16 vCPUs (Intel Xeon)."]}